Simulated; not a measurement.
{"formula": "Y2Pt4GaSn3", "space_group": "P-4m2", "property": "Bader charges", "method": {"name": "r²SCAN, with Bader's analysis of the density", "program": "our DFT code", "known_error": "In our tests on over 100 crystals, our DFT code's and VASP's mean charges of an element differed by 0.01 e in the median, and by about 0.3 e at most, in perchlorates, where our DFT code's match a calculation with all the electrons."}, "notes": ["Sites are numbered by element in the order of the structure's list, and are given only where an element's atoms differ by 0.05 e or more.", "A Bader charge is not an oxidation state: in a salt it's usually smaller, and in an alloy it also counts how the atoms share the space.", "Our own script averages the atoms' charges, and gives any maximum of the density on a bond between two like atoms of a non-metal or metalloid to those atoms.", "Electrons between the atoms, as in an electride, count as an atom's unless the density has a maximum there.", "The values leave out spin–orbit coupling."], "values": {"mean_charges_e": {"Y": 1.81, "Pt": -1.39, "Ga": 0.44, "Sn": 0.5}, "charges_of_unlike_sites_e": {"Pt1": -1.07, "Pt2": -1.07, "Pt3": -1.7, "Sn1": 0.55, "Sn2": 0.47}, "mean_basin_volumes_Å3": {"Y": 17.0, "Pt": 25.5, "Ga": 15.2, "Sn": 19.3}}, "structure": {"cell": {"a": 4.392, "c": 10.838}, "sites": [["Y", "2g", 0, 0.5, 0.254], ["Pt", "1a", 0, 0, 0], ["Pt", "1b", 0.5, 0.5, 0], ["Pt", "2g", 0, 0.5, 0.6289], ["Ga", "1c", 0.5, 0.5, 0.5], ["Sn", "1d", 0, 0, 0.5], ["Sn", "2g", 0, 0.5, 0.8648]], "relaxed_in": "r²SCAN", "starting_structure": "a guess, made by putting other elements into a known structure and scaling its cell"}, "ground_state": {"method": "r²SCAN", "program": "our DFT code", "energy_above_hull_meV_per_atom": 109, "magnetic_order": "none"}, "run_times": {"this_property": ["Our DFT code, r²SCAN single point with Bader charges (10 atoms, 432 k-points): 47 s on 4 vCPUs (AMD EPYC)."]}}